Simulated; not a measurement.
{"material": "P6₃/mmc AgAlO₂(10-10) on Fd-3m ZnGa₂O₄(100)", "family": "junctions of semiconductors and insulators", "design": {"substrate": "ZnGa2O4", "film": "AgAlO2", "fit": 1}, "method": "One abrupt interface between two stoichiometric slabs in vacuum, at 0 K, with the film strained to the substrate. Indices are on the axes of each space group's standard setting. Each crystal was relaxed beforehand in r²SCAN+rVV10 in VASP. The learned potential PET-MAD ranked its faces and endings, and with D3 chose the arrangement, and but for magnetic metals and some other magnets set the film's thinning and inner displacements and each slab's far face, which DFT holds as they are. r²SCAN+rVV10 in our DFT code (PAW, 480 eV, dipole correction) relaxed up to 6 Å on each side of the interface, and the same atoms of each slab alone, for up to three pairs of endings. The values are those of the pair with the highest work of separation less the cost of its two cuts, which is the potential's less what the bare slabs gain in DFT. That pair's bare substrate is then looked up in a table, made once beforehand, of the slabs that this library's calculations relaxed for the same cut of that face. The lowest in the same cell and on the same k-mesh is taken, unless one on another mesh, or in a smaller cell that tiles this one, is clearly lower. Any with more paired anions is passed over. The table's slab is run as it stands, in this cell and on this k-mesh, and here it's 0.52 J/m² lower than the search's own. So the work of separation, the substrate's bare levels and the dipole are that slab's. The bare film is the search's own, and may not be its lowest. The field that carries the joined cell's band edges to the interface is still fitted with the search's own slab. Band edges are those of the unstrained bulk crystals in HSE06, plus any spin–orbit shift, lined up by the atoms' potentials in each slab's middle, and followed to the interface along any field there. The spin–orbit shifts of ZnGa₂O₄ and AgAlO₂ are from r²SCAN in VASP. For ZnGa₂O₄, VASP's first run ended with a residual of over 0.02 in its density, so the shifts are a second's, which left the kinetic energy's density unmixed.", "check_against_measurements": {"summary": "The valence offsets were compared with published measurements on 103 pairs, whatever face was measured, and the conduction offsets on 40, many of them derived from measured gaps. They were 0.91 and 0.93 eV off (root mean square). Half of the valence offsets were within 0.38 eV, but 19 missed by over 1 eV, and the worst by 3.9 eV. Sorted afterwards, those with a face that is said to be made neutral by a partly filled plane, or with a warning of a field, did no better than predicting no change, and those with a gap of over 6 eV were about 1.2 eV off. The work and the dipole are unchecked. About a fifth of the library was added after this comparison: most of its magnets, ordered alloys and semimetals, every crystal of over 24 atoms, and those with Pr, Nd or a noble gas.", "properties": {"valence offset": {"bar": "missed, with a mean error in a change of 0.92 eV, against a bar of 0.35 and 1.76 for predicting no change", "least_change_taken_as_resolved": "0.95 eV"}, "conduction offset": {"bar": "missed, with a mean error in a change of 0.70 eV, against a bar of 0.35 and 1.42 for predicting no change", "least_change_taken_as_resolved": "0.95 eV"}}}, "known_limit": "Our DFT code often warns that a k-mesh, which is shifted off Γ, lacks the crystal's symmetry. For 107 bulk crystals with that warning, the HSE06 gaps were within 0.1 eV of VASP's. Its effect on the slabs is untested.", "warnings": ["Nothing tests how far the two crystals would react in time, or whether this interface could be grown. Other faces, endings or oxygen contents can give very different values."], "caution": "Some of these results are doubtful; see the notes after them.", "substrate": {"formula": "ZnGa2O4", "space_group": "Fd-3m", "lattice_lengths_A": [8.322, 8.322, 8.322], "face": "(100)", "cells_in_the_ending": 1, "outer_planes_before_relaxing": "GaO₂, Zn at 1.1 Å, Ga₂O₄ at 2.2 Å (the cut goes through a plane of Ga₂O₄, and leaves it partly filled, with GaO₂)", "on_the_relaxed_bare_face": "each element's outermost atom lies at a depth of 0.0 Å for O, 1.1 Å for Ga and 1.4 Å for Zn", "hse06_gap_eV": 4.41, "r2scan_rvv10_gap_without_spin_orbit_coupling_eV": 3.2, "spin_orbit_coupling_included": true, "bare_ionisation_energy_eV": 8.93, "bare_electron_affinity_eV": 4.51}, "film": {"formula": "AgAlO2", "space_group": "P6_3/mmc", "lattice_lengths_A": [2.869, 2.869, 12.224], "face": "(10-10)", "cells_in_the_ending": 1, "outer_planes_before_relaxing": "AgO₂, Al₂ at 0.8 Å, AgO₂ at 1.7 Å, AgO₂ at 2.5 Å", "on_the_relaxed_bare_face": "each element's outermost atom lies at a depth of 0.0 Å for Ag, 0.2 Å for O and 1.0 Å for Al", "note": "The lattice lengths are the unstrained crystal's, and the bare levels the strained film's.", "hse06_gap_eV": 2.88, "r2scan_rvv10_gap_without_spin_orbit_coupling_eV": 1.92, "spin_orbit_coupling_included": true, "bare_ionisation_energy_eV": 6.66, "bare_electron_affinity_eV": 3.78}, "fit": "2 cells of AgAlO₂(10-10) on 2 of ZnGa₂O₄(100), with [1-210] along [011], in 69.3 Å² and 254 atoms; the film is strained by +2.5% and −3.7% in the plane and +0.4% along its normal", "values": {"valence_offset_eV": 1.52, "conduction_offset_eV": -0.01, "work_of_separation_J_per_m2": 0.73, "shortest_distance_across_A": null, "interface_dipole_eV": null, "alignment": "between types I and II, as the two conduction edges are nearly level"}, "standard_errors": {}, "definitions": {"valence_offset_eV": "The film's valence edge less the substrate's.", "conduction_offset_eV": "The film's conduction edge less the substrate's.", "work_of_separation_J_per_m2": "The energy to part the interface into two relaxed slabs, with the film still strained.", "shortest_distance_across_A": "The shortest distance between an atom of the substrate and one of the film.", "interface_dipole_eV": "How far joining raises the film's levels against the substrate's, from where a common vacuum level puts them."}, "search": ["the learned potential PET-MAD, with D3's dispersion, relaxed 32 placings of 2 pairs of endings, and has a work of separation of 1.20 J/m² for this one, against its own bare slabs", "ZnGa₂O₄ ends, before relaxing and in one cell of its face, in GaO₂, Zn at 1.1 Å, Ga₂O₄ at 2.2 Å (the cut goes through a plane of Ga₂O₄, and leaves it partly filled, with GaO₂)", "AgAlO₂ ends, before relaxing and in one cell of its face, in AgO₂, Al₂ at 0.8 Å, AgO₂ at 1.7 Å, AgO₂ at 2.5 Å"], "other_endings": null, "bonding": null, "structure": {"cell_A": [[5.885, 0.0, 0.0], [0.0, 11.77, 0.0], [0.0, 0.0, 53.76]], "symbols": "O Ga O Zn O O Ga Ga O O Zn O O Ga Ga O O Zn O O Ga Ga O O Zn O O Ga Ga O O Zn O O Ga Ga O O Zn O O Ga Ga O O Zn O O Ga Ga O O Zn O O Ga Ga O O Zn O Ga O O Ga O Zn O O Ga Ga O O Zn O O Ga Ga O O Zn O O Ga Ga O O Zn O O Ga Ga O O Zn O O Ga Ga O O Zn O O Ga Ga O O Zn O O Ga Ga O O Zn O O Ga Ga O O Zn O Ga O Ag O O Al Al Ag O O Ag O O Al Al Ag O O Ag O O Al Al Ag O O Ag O O Al Al Ag O O Ag O O Al Al Ag O O Ag O O Al Al Ag O O Ag O O Al Al Ag O O Ag O O Al Al Ag O O Ag O O Al Al Ag O O Ag O O Al Al Ag O O Ag O O Al Al Ag O O Ag O O Al Al Ag O O Ag O O Al Al Ag O O Ag O O Al Al Ag O O Ag O O Al Al Ag O O Ag O O Al Al Ag O O", "substrate_atoms": 126, "positions_from_the_learned_potential_A": [[1.33, 3.34, 7.03], [5.81, 4.23, 7.5], [4.41, 11.14, 7.42], [2.41, 2.98, 8.5], [5.83, 1.24, 9.35], [0.04, 4.49, 9.44], [4.34, 11.77, 9.22], [1.34, 0.02, 9.66], [2.82, 4.59, 9.57], [2.85, 1.34, 9.44], [5.87, 2.82, 10.5], [1.6, 0.03, 11.54], [4.25, 0.01, 11.38], [2.97, 1.47, 11.53], [2.95, 4.43, 11.53], [4.27, 2.94, 11.62], [1.62, 2.93, 11.62], [5.8, 11.77, 12.58], [2.94, 4.28, 13.51], [2.94, 1.61, 13.51], [1.47, 2.94, 13.61], [4.41, 2.94, 13.61], [-0.0, 1.61, 13.7], [-0.0, 4.28, 13.7], [2.94, -0.0, 14.65], [4.55, 2.94, 15.59], [1.34, 2.94, 15.59], [-0.0, 4.41, 15.69], [-0.0, 1.47, 15.69], [1.34, -0.0, 15.78], [4.55, -0.0, 15.78], [2.94, 2.94, 16.73], [-0.0, 1.34, 17.67], [-0.0, 4.55, 17.67], [4.41, -0.0, 17.77], [1.47, -0.0, 17.77], [2.94, 4.55, 17.86], [2.94, 1.34, 17.86], [0.0, 2.94, 18.81], [1.61, -0.0, 19.75], [4.28, -0.0, 19.75], [2.94, 1.47, 19.85], [2.94, 4.41, 19.85], [4.28, 2.94, 19.94], [1.61, 2.94, 19.94], [5.88, 11.7, 20.85], [2.97, 4.28, 21.84], [2.95, 1.6, 21.82], [1.48, 2.98, 21.9], [4.41, 2.94, 21.96], [5.88, 1.57, 21.9], [5.87, 4.26, 22.07], [2.96, 0.03, 22.97], [4.6, 2.81, 24.0], [1.32, 2.84, 23.81], [5.86, 4.3, 24.16], [0.08, 1.39, 23.78], [1.36, 11.76, 24.21], [4.59, 0.02, 24.13], [4.28, 0.82, 25.89], [0.58, 4.31, 25.96], [1.52, 5.88, 26.14], [2.85, 0.08, 26.97], [1.33, 9.23, 7.03], [5.81, 10.11, 7.5], [4.41, 5.25, 7.42], [2.41, 8.87, 8.5], [5.83, 7.13, 9.35], [0.04, 10.37, 9.44], [4.34, 5.88, 9.22], [1.34, 5.91, 9.66], [2.82, 10.47, 9.57], [2.85, 7.22, 9.44], [5.87, 8.7, 10.5], [1.6, 5.92, 11.54], [4.25, 5.89, 11.38], [2.97, 7.36, 11.53], [2.95, 10.31, 11.53], [4.27, 8.83, 11.62], [1.62, 8.81, 11.62], [5.8, 5.88, 12.58], [2.94, 10.16, 13.51], [2.94, 7.49, 13.51], [1.47, 8.83, 13.61], [4.41, 8.83, 13.61], [-0.0, 7.49, 13.7], [-0.0, 10.16, 13.7], [2.94, 5.88, 14.65], [4.55, 8.83, 15.59], [1.34, 8.83, 15.59], [-0.0, 10.3, 15.69], [-0.0, 7.36, 15.69], [1.34, 5.88, 15.78], [4.55, 5.88, 15.78], [2.94, 8.83, 16.73], [-0.0, 7.22, 17.67], [-0.0, 10.43, 17.67], [4.41, 5.88, 17.77], [1.47, 5.88, 17.77], [2.94, 10.43, 17.86], [2.94, 7.22, 17.86], [0.0, 8.83, 18.81], [1.61, 5.88, 19.75], [4.28, 5.88, 19.75], [2.94, 7.36, 19.85], [2.94, 10.3, 19.85], [4.28, 8.83, 19.94], [1.61, 8.83, 19.94], [5.88, 5.8, 20.86], [2.93, 10.18, 21.85], [2.95, 7.49, 21.85], [1.45, 8.85, 21.91], [4.4, 8.84, 21.9], [5.87, 7.49, 21.91], [5.85, 10.16, 22.11], [3.06, 5.86, 22.99], [4.52, 8.69, 23.93], [1.28, 8.75, 23.87], [5.81, 10.18, 24.17], [0.01, 7.21, 23.79], [1.47, 6.01, 24.19], [4.67, 5.83, 24.12], [2.92, 8.34, 24.86], [0.13, 10.14, 26.04], [1.27, 11.52, 26.13], [2.4, 7.55, 26.42], [2.83, 10.63, 46.73], [2.82, 0.94, 46.54], [2.82, 8.55, 46.54], [4.29, 1.61, 45.68], [4.29, 7.88, 45.68], [5.77, 4.75, 44.94], [5.77, 2.7, 44.93], [5.76, 6.79, 44.93], [4.3, 10.63, 44.09], [4.29, 0.89, 43.98], [4.3, 8.6, 43.99], [2.82, 1.83, 43.21], [2.82, 7.67, 43.21], [4.3, 4.75, 42.4], [4.3, 2.72, 42.38], [4.29, 6.77, 42.38], [2.83, 10.63, 41.57], [2.82, 0.9, 41.55], [2.82, 8.59, 41.55], [4.3, 1.8, 40.72], [4.3, 7.69, 40.73], [5.77, 4.75, 39.89], [5.77, 2.71, 39.89], [5.77, 6.78, 39.89], [4.3, 10.63, 39.06], [4.29, 0.9, 39.06], [4.3, 8.6, 39.06], [2.82, 1.8, 38.23], [2.82, 7.69, 38.23], [4.3, 4.75, 37.39], [4.3, 2.71, 37.39], [4.29, 6.78, 37.4], [2.83, 10.63, 36.57], [2.82, 0.9, 36.57], [2.83, 8.6, 36.57], [4.3, 1.8, 35.73], [4.3, 7.69, 35.74], [5.77, 4.75, 34.9], [5.77, 2.71, 34.9], [5.77, 6.78, 34.9], [4.3, 10.63, 34.07], [4.29, 0.9, 34.07], [4.3, 8.6, 34.07], [2.82, 1.8, 33.24], [2.82, 7.69, 33.24], [4.29, 4.73, 32.35], [4.28, 2.68, 32.37], [4.29, 6.77, 32.48], [2.82, 10.57, 31.53], [2.8, 0.83, 31.61], [2.83, 8.55, 31.55], [4.27, 1.7, 30.78], [4.29, 7.59, 30.78], [5.79, 4.59, 29.85], [5.71, 2.56, 29.82], [5.77, 6.61, 30.18], [4.33, 10.33, 28.94], [4.32, 0.6, 29.22], [4.33, 8.33, 29.01], [2.87, 1.31, 28.37], [2.86, 7.25, 28.23], [4.4, 4.4, 27.32], [4.02, 2.33, 27.42], [4.43, 6.41, 27.61], [5.77, 10.63, 46.73], [5.76, 0.94, 46.54], [5.76, 8.55, 46.54], [1.35, 1.61, 45.68], [1.35, 7.88, 45.68], [2.83, 4.75, 44.94], [2.82, 2.7, 44.93], [2.82, 6.79, 44.93], [1.35, 10.63, 44.09], [1.35, 0.89, 43.98], [1.35, 8.6, 43.99], [5.77, 1.83, 43.21], [5.77, 7.67, 43.21], [1.36, 4.75, 42.4], [1.35, 2.72, 42.38], [1.35, 6.77, 42.38], [5.77, 10.63, 41.57], [5.77, 0.9, 41.55], [5.77, 8.59, 41.55], [1.35, 1.8, 40.72], [1.35, 7.69, 40.73], [2.83, 4.75, 39.89], [2.82, 2.71, 39.89], [2.82, 6.78, 39.89], [1.35, 10.63, 39.06], [1.35, 0.9, 39.06], [1.35, 8.6, 39.06], [5.77, 1.8, 38.23], [5.77, 7.69, 38.23], [1.35, 4.75, 37.39], [1.35, 2.71, 37.39], [1.35, 6.78, 37.4], [5.77, 10.63, 36.57], [5.77, 0.9, 36.57], [5.77, 8.6, 36.57], [1.35, 1.8, 35.73], [1.35, 7.69, 35.74], [2.83, 4.75, 34.9], [2.82, 2.71, 34.9], [2.82, 6.78, 34.9], [1.35, 10.63, 34.07], [1.35, 0.9, 34.07], [1.35, 8.6, 34.07], [5.77, 1.8, 33.24], [5.77, 7.69, 33.24], [1.37, 4.73, 32.36], [1.34, 2.69, 32.37], [1.37, 6.76, 32.48], [5.77, 10.58, 31.54], [5.76, 0.85, 31.6], [5.78, 8.56, 31.56], [1.33, 1.72, 30.74], [1.39, 7.58, 30.77], [2.82, 4.57, 29.78], [2.79, 2.51, 29.84], [2.86, 6.62, 30.06], [1.31, 10.38, 28.96], [1.26, 0.76, 29.03], [1.35, 8.31, 28.98], [5.59, 1.56, 28.29], [5.81, 7.19, 28.46], [2.7, 3.21, 25.49], [0.2, 1.18, 26.62], [1.33, 6.04, 27.98]], "relaxed_positions_A": [[1.33, 3.34, 7.03], [5.81, 4.23, 7.5], [4.41, 11.14, 7.42], [2.41, 2.98, 8.5], [5.83, 1.24, 9.35], [0.04, 4.49, 9.44], [4.34, 11.77, 9.22], [1.34, 0.02, 9.66], [2.82, 4.59, 9.57], [2.85, 1.34, 9.44], [5.87, 2.82, 10.5], [1.6, 0.03, 11.54], [4.25, 0.01, 11.38], [2.97, 1.47, 11.53], [2.95, 4.43, 11.53], [4.27, 2.94, 11.62], [1.62, 2.93, 11.62], [5.8, 11.77, 12.58], [2.94, 4.28, 13.51], [2.94, 1.61, 13.51], [1.47, 2.94, 13.61], [4.41, 2.94, 13.61], [0.0, 1.61, 13.7], [0.0, 4.28, 13.7], [2.94, 0.0, 14.65], [4.55, 2.94, 15.59], [1.34, 2.94, 15.59], [0.0, 4.41, 15.69], [0.0, 1.47, 15.69], [1.34, 0.0, 15.78], [4.55, 0.0, 15.78], [2.94, 2.94, 16.73], [0.0, 1.34, 17.67], [0.0, 4.55, 17.67], [4.41, 0.0, 17.77], [1.47, 0.0, 17.77], [2.94, 4.55, 17.86], [2.94, 1.34, 17.86], [0.0, 2.94, 18.81], [1.61, 0.0, 19.75], [4.28, 0.0, 19.75], [2.94, 1.47, 19.85], [2.94, 4.41, 19.85], [4.28, 2.94, 19.94], [1.61, 2.94, 19.94], [5.88, 11.74, 20.87], [2.96, 4.28, 21.84], [2.95, 1.6, 21.82], [1.48, 2.95, 21.95], [4.42, 2.95, 21.96], [5.88, 1.57, 21.96], [5.91, 4.26, 22.06], [2.95, 0.04, 22.98], [4.58, 2.86, 23.94], [1.32, 2.82, 23.87], [5.87, 4.29, 24.19], [-0.01, 1.43, 23.88], [1.35, 11.75, 24.2], [4.58, -0.03, 24.11], [4.45, -0.13, 26.09], [0.55, 4.34, 25.98], [1.51, 5.88, 26.17], [2.82, 0.07, 26.99], [1.33, 9.23, 7.03], [5.81, 10.11, 7.5], [4.41, 5.25, 7.42], [2.41, 8.87, 8.5], [5.83, 7.13, 9.35], [0.04, 10.37, 9.44], [4.34, 5.88, 9.22], [1.34, 5.91, 9.66], [2.82, 10.47, 9.57], [2.85, 7.22, 9.44], [5.87, 8.7, 10.5], [1.6, 5.92, 11.54], [4.25, 5.89, 11.38], [2.97, 7.36, 11.53], [2.95, 10.31, 11.53], [4.27, 8.83, 11.62], [1.62, 8.81, 11.62], [5.8, 5.88, 12.58], [2.94, 10.16, 13.51], [2.94, 7.49, 13.51], [1.47, 8.83, 13.61], [4.41, 8.83, 13.61], [0.0, 7.49, 13.7], [0.0, 10.16, 13.7], [2.94, 5.88, 14.65], [4.55, 8.83, 15.59], [1.34, 8.83, 15.59], [0.0, 10.3, 15.69], [0.0, 7.36, 15.69], [1.34, 5.88, 15.78], [4.55, 5.88, 15.78], [2.94, 8.83, 16.73], [0.0, 7.22, 17.67], [0.0, 10.43, 17.67], [4.41, 5.88, 17.77], [1.47, 5.88, 17.77], [2.94, 10.43, 17.86], [2.94, 7.22, 17.86], [0.0, 8.83, 18.81], [1.61, 5.88, 19.75], [4.28, 5.88, 19.75], [2.94, 7.36, 19.85], [2.94, 10.3, 19.85], [4.28, 8.83, 19.94], [1.61, 8.83, 19.94], [5.89, 5.8, 20.87], [2.94, 10.17, 21.85], [2.96, 7.49, 21.84], [1.48, 8.84, 21.9], [4.41, 8.82, 21.9], [5.9, 7.48, 21.91], [5.87, 10.15, 22.06], [3.07, 5.84, 23.0], [4.55, 8.71, 23.91], [1.31, 8.77, 23.86], [5.86, 10.2, 24.06], [0.04, 7.21, 23.78], [1.49, 6.05, 24.21], [4.69, 5.85, 24.09], [2.97, 8.3, 24.86], [0.01, 10.24, 26.0], [1.28, 11.58, 26.1], [2.32, 7.63, 26.42], [2.78, 10.61, 46.75], [2.77, 0.92, 46.56], [2.77, 8.53, 46.56], [4.25, 1.59, 45.7], [4.25, 7.86, 45.7], [5.72, 4.73, 44.96], [5.72, 2.68, 44.95], [5.72, 6.77, 44.95], [4.25, 10.61, 44.11], [4.25, 0.87, 44.01], [4.25, 8.58, 44.01], [2.78, 1.81, 43.23], [2.78, 7.65, 43.23], [4.25, 4.73, 42.43], [4.25, 2.7, 42.4], [4.25, 6.75, 42.4], [2.78, 10.61, 41.59], [2.78, 0.88, 41.57], [2.78, 8.57, 41.57], [4.25, 1.79, 40.74], [4.25, 7.67, 40.75], [5.72, 4.73, 39.91], [5.72, 2.69, 39.91], [5.72, 6.76, 39.91], [4.25, 10.61, 39.08], [4.25, 0.88, 39.08], [4.25, 8.58, 39.08], [2.78, 1.79, 38.25], [2.78, 7.67, 38.25], [4.25, 4.73, 37.41], [4.25, 2.69, 37.42], [4.25, 6.76, 37.42], [2.78, 10.61, 36.59], [2.78, 0.88, 36.59], [2.78, 8.58, 36.59], [4.25, 1.79, 35.75], [4.25, 7.67, 35.76], [5.72, 4.73, 34.92], [5.72, 2.69, 34.92], [5.72, 6.76, 34.92], [4.25, 10.61, 34.09], [4.25, 0.88, 34.09], [4.25, 8.58, 34.1], [2.78, 1.79, 33.26], [2.78, 7.67, 33.26], [4.24, 4.72, 32.38], [4.24, 2.67, 32.4], [4.25, 6.75, 32.48], [2.77, 10.57, 31.57], [2.75, 0.82, 31.61], [2.78, 8.55, 31.57], [4.23, 1.71, 30.79], [4.24, 7.59, 30.8], [5.73, 4.61, 29.87], [5.68, 2.58, 29.82], [5.72, 6.62, 30.16], [4.28, 10.37, 29.04], [4.29, 0.63, 29.19], [4.27, 8.37, 29.03], [2.85, 1.38, 28.37], [2.81, 7.31, 28.24], [4.32, 4.49, 27.29], [3.98, 2.43, 27.47], [4.39, 6.51, 27.57], [5.72, 10.61, 46.75], [5.72, 0.92, 46.56], [5.72, 8.53, 46.56], [1.3, 1.59, 45.7], [1.3, 7.86, 45.7], [2.78, 4.73, 44.96], [2.77, 2.68, 44.95], [2.77, 6.77, 44.95], [1.31, 10.61, 44.11], [1.3, 0.87, 44.01], [1.3, 8.58, 44.01], [5.72, 1.81, 43.23], [5.72, 7.65, 43.23], [1.31, 4.73, 42.43], [1.3, 2.7, 42.4], [1.3, 6.75, 42.4], [5.72, 10.61, 41.59], [5.72, 0.88, 41.57], [5.72, 8.57, 41.57], [1.3, 1.79, 40.74], [1.3, 7.67, 40.75], [2.78, 4.73, 39.91], [2.78, 2.69, 39.91], [2.78, 6.76, 39.91], [1.31, 10.61, 39.08], [1.3, 0.88, 39.08], [1.31, 8.58, 39.08], [5.72, 1.79, 38.25], [5.72, 7.67, 38.25], [1.31, 4.73, 37.41], [1.31, 2.69, 37.42], [1.3, 6.76, 37.42], [5.72, 10.61, 36.59], [5.72, 0.88, 36.59], [5.72, 8.58, 36.59], [1.3, 1.79, 35.75], [1.3, 7.67, 35.76], [2.78, 4.73, 34.92], [2.78, 2.69, 34.92], [2.78, 6.76, 34.92], [1.31, 10.61, 34.09], [1.3, 0.88, 34.09], [1.31, 8.58, 34.1], [5.72, 1.79, 33.26], [5.72, 7.67, 33.26], [1.32, 4.72, 32.39], [1.3, 2.67, 32.38], [1.32, 6.75, 32.47], [5.73, 10.58, 31.58], [5.72, 0.85, 31.59], [5.73, 8.56, 31.58], [1.28, 1.73, 30.74], [1.34, 7.59, 30.79], [2.78, 4.59, 29.79], [2.75, 2.52, 29.88], [2.82, 6.64, 30.04], [1.27, 10.44, 28.99], [1.22, 0.82, 28.97], [1.3, 8.36, 28.99], [5.53, 1.64, 28.24], [5.76, 7.23, 28.46], [2.77, 2.94, 25.55], [0.09, 1.14, 26.57], [1.28, 6.1, 27.98]], "largest_force_eV_per_A": 0.055}, "notes_on_the_results": {"warnings": ["ZnGa₂O₄'s bare levels, and so the dipole, are those of its partly filled plane, and may be far from a real surface's. So may the line-up, where the crystals hardly bond.", "In the slab of AgAlO₂, the elements' potentials have shifted from the bulk's by amounts that differ by 0.31 eV, and their mean places its edges.", "The joined cell has rearranged, moving an atom of Zn in ZnGa₂O₄ by 3.6 Å and an atom of Ag in AgAlO₂ by 3.0 Å, and another search could end elsewhere.", "The crystals have begun to react or mix, and the values include that. These atoms have lost at least half of their shortest bonds to their own crystal, and are bonded to the other: 1 Ag of AgAlO₂ (from O to O) and 1 O of AgAlO₂ (from Al to Ga).", "Alone, the slab of ZnGa₂O₄ has rearranged, moving an atom of O by 2.9 Å. Its bare levels are that slab's, and the work is measured against it.", "The method joins the film to the table's slab again only where under 0.5 J/m² of work is left, so this joined cell is the search's own, and may not be the lowest. A lower one would have a higher work, and could have another line-up and dipole.", "The comparison with measurements had each search's own bare slabs and joined cell, so it doesn't test a work that is found this way."], "why_null": "Values of shortest_distance_across_A, interface_dipole_eV, other_endings and bonding that aren't known to be sound are left out."}, "run_times": ["structure search with the learned potential PET-MAD and D3 (254 atoms): 958 s on 16 vCPUs (AMD EPYC).", "r²SCAN+rVV10 potentials and edges of a bulk crystal in our DFT code, 2 runs (8 to 14 atoms): 3 to 4 s each on 16 vCPUs (AMD EPYC).", "HSE06 band edges of a bulk crystal in our DFT code, 2 runs (8 to 14 atoms): 8 to 18 s each on 16 vCPUs (AMD EPYC, Intel Xeon).", "r²SCAN+rVV10 relaxation of a slab in our DFT code, 5 runs (126 to 254 atoms): 105 to 2,769 s each on 16 vCPUs (AMD EPYC, Intel Xeon).", "r²SCAN+rVV10 single point of a slab in our DFT code, 5 runs (126 to 254 atoms): 53 to 308 s each on 16 vCPUs (AMD EPYC, Intel Xeon).", "r²SCAN+rVV10 single point of the table's slab in our DFT code (126 atoms): 78 s on 16 vCPUs (Intel Xeon).", "HSE06 band edges of ZnGa₂O₄, at listed points and over the zone, in our DFT code (14 atoms): 19 s on 16 vCPUs (AMD EPYC).", "HSE06 band edges of AgAlO₂, at listed points and over the zone, in our DFT code (8 atoms): 12 s on 16 vCPUs (AMD EPYC)."]}